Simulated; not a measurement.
{"formula": "Hf3TiIr12", "space_group": "P4/mmm", "property": "Bader charges", "method": {"name": "r²SCAN, with Bader's analysis of the density", "program": "our DFT code", "known_error": "In our tests on over 100 crystals, our DFT code's and VASP's mean charges of an element differed by 0.01 e in the median, and by about 0.3 e at most, in perchlorates, where our DFT code's match a calculation with all the electrons."}, "notes": ["Sites are numbered by element in the order of the structure's list, and are given only where an element's atoms differ by 0.05 e or more.", "A Bader charge is not an oxidation state: in a salt it's usually smaller, and in an alloy it also counts how the atoms share the space.", "Our own script averages the atoms' charges, and gives any maximum of the density on a bond between two like atoms of a non-metal or metalloid to those atoms.", "Electrons between the atoms, as in an electride, count as an atom's unless the density has a maximum there.", "The values leave out spin–orbit coupling."], "values": {"mean_charges_e": {"Hf": 1.9, "Ti": 1.64, "Ir": -0.61}, "charges_of_unlike_sites_e": {"Ir1": -0.65, "Ir2": -0.5, "Ir3": -0.65, "Ir4": -0.63, "Ir5": -0.6}, "mean_basin_volumes_Å3": {"Hf": 10.8, "Ti": 8.4, "Ir": 16.7}}, "structure": {"cell": {"a": 3.921, "c": 15.672}, "sites": [["Hf", "1a", 0, 0, 0], ["Hf", "2g", 0, 0, 0.2525], ["Ti", "1b", 0, 0, 0.5], ["Ir", "1c", 0.5, 0.5, 0], ["Ir", "1d", 0.5, 0.5, 0.5], ["Ir", "2h", 0.5, 0.5, 0.2527], ["Ir", "4i", 0, 0.5, 0.1265], ["Ir", "4i", 0, 0.5, 0.3803]], "relaxed_in": "r²SCAN", "starting_structure": "a guess, made by putting other elements into another crystal's structure, and relaxing or resizing it with learned potentials"}, "ground_state": {"method": "r²SCAN", "program": "our DFT code", "energy_above_hull_meV_per_atom": 3, "magnetic_order": "none"}, "run_times": {"this_property": ["Our DFT code, r²SCAN single point with Bader charges (16 atoms, 864 k-points): 46 s on 16 vCPUs (Intel Xeon)."]}}